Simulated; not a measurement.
{"property": "nucleation of a metal on a surface: a small cluster, flat against heaped", "metal": "Mg", "atoms": 3, "substrate": "bare Ge(100), with buckled dimers (p(2×2))", "series": ["Mg clusters on bare Ge(100), with buckled dimers (p(2×2)), by the number of atoms", "Clusters of 3 atoms on bare Ge(100), with buckled dimers (p(2×2)), by the metal", "Clusters of 3 Mg atoms, by the substrate"], "slab": "The slab was cut from the bulk crystal, with 7 atomic layers and an H-capped back. The lowest 2 layers and their H are held. Its cell has 72 atoms. The p(2×2) buckling stands in for the real face's closely related c(4×2).", "method": "Plane-wave PAW DFT, with a dipole correction, a 2×2 k-mesh shifted off Γ and 0.03 eV of Gaussian smearing, from which the energies are extrapolated to none. r²SCAN+rVV10 (cutoff 510 eV) chose the structures. PBEsol (510 eV) and rev-vdW-DF2 (510 eV) relaxed those again wherever they give a value, with no wider search. All are on r²SCAN+rVV10's lattice. In the DFT code each final energy had a search for lower electronic states with collinear spins, which doesn't try every magnetic order. There is no spin–orbit, zero-point or thermal term, and no vibrations were calculated. The free atom is in each method's lowest state, which needn't be the real atom's.", "search": "The learned potentials PET-MAD-S v1.6.0 and PET-OMat-S v1.0.0 (with D3) and a third one relaxed 454 random, grown and altered starts, some of them as deep as the lone adatom, and any that split or came within 4.3 Å of its periodic image was dropped. r²SCAN+rVV10 at 450 eV on a 1×1 k-mesh shifted off Γ began to relax 24 of their low structures, and went on with 10, of which 4 had the full settings. A potential also chose some of the relaxations' steps, but every structure here ends on DFT's own forces (at most 0.06 eV/Å, or 0.08 in the other relaxed methods).", "definitions": "A cluster is heaped if an atom sits on top of others, or stands over 1.2 Å above one and clearly further from the slab, so an upright one counts. Any other is called flat, and can be tilted, puckered or even three-dimensional. Either may be a saddle. One under which a bond of the slab has parted counts apart, as reacted. Reactions, alloying and defects weren't searched for. But for their difference, the energies are of the lower of flat and heaped, and a positive binding is a gain.", "known_errors": "This method missed our own marks against measurements. In r²SCAN+rVV10, dimers' binding on metals had a median error of 47% (0.09 eV; always guessing the measured median gives 34%), too strong in 6 of 14, with the right sign in 10 of 11 changes over 0.1 eV. Lone atoms' binding, nearly all on metals, had a median error of 26% (0.53 eV; always guessing the measured median gives 15%), too strong in 21 of 26, with the right sign in 48 of 62 changes over 0.1 eV. Whether the flat cluster of six is the lower gave the observed wetting in 50 of 59 pairs, and wrongly said 'wets' in 9 and 'does not wet' in 0, while guessing that metals alone are wetted gets 50. No nitride, silica or passivated face was among these. A search of twice the effort from another seed, on 25 random pairs of this sort, ended over 0.1 eV lower for 8 of 129 structures and as much higher for 1 (by at most 1.2 eV, or 11% of that one's binding against free atoms). It found 6 forms that the first hadn't, and missed 3. With a denser mesh (and a metal one layer thicker) or a wider sheet, the binding per atom of 12 clusters of four against free atoms moved by at most 0.09 eV (2%). Heaped less flat moved by at most 0.11 eV (10% of its mean size), but for one case whose new search missed the lowest heap, by 2.0 eV.", "doubts": ["Some of these results are doubtful; see the notes after them."], "note": "Its flat form's atoms differ in height by 1.6 Å, so that form isn't a level layer.", "energies_eV": {"binding per atom, against lone adatoms": {"r²SCAN+rVV10": 0.08, "PBEsol": 0.07, "rev-vdW-DF2": 0.04}, "binding of the last atom, against a lone adatom": {"r²SCAN+rVV10": 0.16, "PBEsol": 0.17, "rev-vdW-DF2": 0.04}, "energy per atom over the bulk metal": {"r²SCAN+rVV10": -0.2, "PBEsol": -0.14, "rev-vdW-DF2": -0.18}, "binding per atom, against free atoms": {"r²SCAN+rVV10": 2.01, "PBEsol": 1.85, "rev-vdW-DF2": 1.55}}, "agreement_on_the_sign": {"binding per atom, against lone adatoms": "too close to tell, as a value is within 0.04 eV of zero"}, "changes_of_form": ["Of the heaped structures that r²SCAN+rVV10 followed, 1 reacted with the surface and 5 became flat. So the one that is given may be barely stable, or a saddle."], "structures_in_r²SCAN+rVV10": {"surface_cell_ang": [[11.31, 0.0], [0.0, 11.31]], "flat": {"shape": "planar", "raised_atoms": 0, "distances_between_neighbours_ang": [2.96, 3.0, 3.0], "each_atom's_nearest_in_the_slab_ang": ["Ge 2.65, Ge 2.77, Ge 3.00", "Ge 2.76, Ge 2.76, Ge 3.12, Ge 3.12, Ge 3.12, Ge 3.12", "Ge 2.65, Ge 2.77, Ge 3.00"], "heights_over_the_clean_slab's_highest_atom_but_H_ang": [1.2, -0.44, 1.2], "largest_move_of_a_slab_atom_but_H_ang": 0.97, "atoms'_Hirshfeld_moments_muB": [0.0, 0.0, 0.0], "moment_of_the_cell_muB": 0.0, "highest_filled_and_lowest_empty_level_on_the_mesh_from_the_vacuum_eV": [-4.23, -3.71], "binding_within_the_cluster_lifted_off_and_frozen_eV": 0.54, "binding_of_that_frozen_cluster_to_the_slab_eV": 5.5, "distance_to_its_periodic_image_ang": 9.0, "atoms_from_its_middle_ang": ["Mg -0.57 1.53 0.55", "Mg -0.96 -0.96 -1.09", "Mg 1.53 -0.57 0.55"], "nearest_slab_atoms_ang": ["Ge -0.09 3.67 -0.94", "Ge 3.67 -0.09 -0.93", "Ge -2.93 0.95 -0.79", "Ge 0.95 -2.93 -0.79", "Ge 1.87 -1.13 -2.38", "Ge -1.13 1.87 -2.39", "Ge -3.85 -0.89 -2.25", "Ge -0.89 -3.85 -2.25", "Ge 0.39 0.39 -3.69", "Ge -2.46 -2.46 -3.64"]}, "heaped": {"shape": "planar", "raised_atoms": 1, "distances_between_neighbours_ang": [3.13, 3.14, 3.18], "each_atom's_nearest_in_the_slab_ang": ["Ge 2.61, Ge 2.68, Ge 2.92", "Ge 2.63, Ge 2.65, Ge 2.97", "Ge 5.24"], "heights_over_the_clean_slab's_highest_atom_but_H_ang": [1.1, 1.17, 3.87], "largest_move_of_a_slab_atom_but_H_ang": 1.0, "atoms'_Hirshfeld_moments_muB": [0.2, 0.1, 0.4], "moment_of_the_cell_muB": 2.0, "highest_filled_and_lowest_empty_level_on_the_mesh_from_the_vacuum_eV": [-3.91, -3.37], "binding_within_the_cluster_lifted_off_and_frozen_eV": 0.61, "binding_of_that_frozen_cluster_to_the_slab_eV": 3.7, "distance_to_its_periodic_image_ang": 9.3, "atoms_from_its_middle_ang": ["Mg 1.06 -1.16 -0.94", "Mg -1.10 1.13 -0.88", "Mg 0.04 0.03 1.82"], "nearest_slab_atoms_ang": ["Ge 0.65 -3.40 -2.23", "Ge -3.25 0.47 -2.23", "Ge -0.42 3.22 -2.36", "Ge 3.27 -0.52 -2.32", "Ge 1.51 -1.60 -3.79", "Ge -1.51 1.44 -3.80"]}}, "lone_adatom": {"binding_against_the_free_atom_eV": {"r²SCAN+rVV10": 1.93, "PBEsol": 1.78, "rev-vdW-DF2": 1.51}, "in_r²SCAN+rVV10": {"each_atom's_nearest_in_the_slab_ang": ["Ge 2.60, Ge 2.67"], "heights_over_the_clean_slab's_highest_atom_but_H_ang": [0.41], "largest_move_of_a_slab_atom_but_H_ang": 0.74, "bader_charge_e": 1.36, "atoms'_Hirshfeld_moments_muB": [0.0], "moment_of_the_cell_muB": 0.0, "highest_filled_and_lowest_empty_level_on_the_mesh_from_the_vacuum_eV": [-4.7, -4.23]}}, "free_atom's_unpaired_electrons": {"r²SCAN+rVV10": 0.0, "PBEsol": 0.0, "rev-vdW-DF2": 0.0, "HSE06+D3(BJ)": 0.0}, "bulk_metal_cohesive_energy_eV": {"r²SCAN+rVV10": 1.82, "PBEsol": 1.72, "rev-vdW-DF2": 1.37}, "clean_slab_in_r²SCAN+rVV10": {"band_edges_from_the_vacuum_on_a_2x2_mesh_through_Gamma_eV": [-4.95, -4.65]}, "other_runs": "Those of the lone adatom, the clean slab and the other references are in this pair's record of two atoms, and each smaller cluster's in its own.", "notes_on_the_results": {"doubts": ["Under the flat cluster of 2, a slab atom over 4.5 Å away moved by 1.0 Å, so its energy may include a change of the surface itself.", "Under the flat cluster, a slab atom over 4.5 Å away moved by 1.0 Å, so its energy may include a change of the surface itself.", "The flat cluster lies down in the surface or beneath it, and the heaped one higher, so heaped less flat compares two places, and isn't a preference of shape.", "With 3 Mg, a heaped structure that was about 0.9 eV lower on the rough settings didn't keep that form as it was relaxed further. So the heaped one that is left lies high, and the energies that would rest on it are left out."]}, "run_times": ["relaxations with a learned potential, and not DFT, 3 runs (75 atoms): 1 to 9 s each on one shared H100.", "search for a cluster's structures on the learned potential PET-MAD-S v1.6.0 (75 atoms): 629 s on 8 vCPUs (AMD EPYC).", "search for a cluster's structures on the learned potential PET-OMat-S v1.0.0 (75 atoms): 353 s on 8 vCPUs (Intel Xeon).", "r²SCAN+rVV10 points of a first look at a cluster, in the DFT code, 3 runs (75 atoms): 11 to 14 s each on one H100.", "r²SCAN+rVV10 points of a first look at a cluster (first steps chosen on PET-MAD-S v1.6.0, corrected to them), in the DFT code, 12 runs (75 atoms): 18 to 26 s each on one H100.", "r²SCAN+rVV10 points of a first look at a cluster (first steps chosen on PET-OMat-S v1.0.0, corrected to them), in the DFT code, 9 runs (75 atoms): 17 to 26 s each on one H100.", "r²SCAN+rVV10 points that relax a cluster (first steps chosen on PET-MAD-S v1.6.0, corrected to them), in the DFT code, 3 runs (75 atoms): 24 to 42 s each on one H100.", "r²SCAN+rVV10 points that relax a cluster (first steps chosen on PET-OMat-S v1.0.0, corrected to them), in the DFT code, 7 runs (75 atoms): 17 to 41 s each on one H100.", "r²SCAN+rVV10 points that relax a cluster, with the search for lower states (first steps chosen on PET-MAD-S v1.6.0, corrected to them), in the DFT code (75 atoms): 26 s on one H100.", "r²SCAN+rVV10 points that relax a cluster, with the search for lower states (first steps chosen on PET-OMat-S v1.0.0, corrected to them), in the DFT code, 3 runs (75 atoms): 42 to 55 s each on one H100.", "search for a cluster's structures at the lone adatom's depth, on the learned potential PET-MAD-S v1.6.0, 3 runs (75 atoms): 86 to 157 s each on 16 vCPUs (AMD EPYC).", "search for a cluster's structures at the lone adatom's depth, on the learned potential PET-OMat-S v1.0.0, 3 runs (75 atoms): 69 to 102 s each on 16 vCPUs (AMD EPYC).", "PBEsol points that relax a cluster, with the search for lower states (first steps chosen on PET-OMat-S v1.0.0, corrected to them), in the DFT code, 2 runs (75 atoms): 34 to 47 s each on one H100.", "rev-vdW-DF2 points that relax a cluster, with the search for lower states (first steps chosen on PET-OMat-S v1.0.0, corrected to them), in the DFT code, 2 runs (75 atoms): 27 to 47 s each on one H100.", "r²SCAN+rVV10 single points of a cluster lifted off its slab, with the search for lower states, in the DFT code, 2 runs (3 atoms): 10 s each on one H100."]}